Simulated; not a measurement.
{"material": "Im-3m W(110) on P4/nmm LaOF(101)", "family": "metals on semiconductors and insulators", "design": {"substrate": "LaOF", "film": "W", "fit": 1}, "method": "One abrupt interface between two stoichiometric slabs in vacuum, at 0 K, with the film strained to the substrate. Indices are on the axes of each space group's standard setting. Each crystal was relaxed beforehand in r²SCAN+rVV10 in VASP. The learned potential PET-MAD ranked its faces and endings, and with D3 chose the arrangement, and but for magnetic metals and some other magnets set the film's thinning and inner displacements and each slab's far face, which DFT holds as they are. r²SCAN+rVV10 in our DFT code (PAW, 480 eV, dipole correction) relaxed up to 6 Å on each side of the interface, and the same atoms of each slab alone, for up to three pairs of endings. The values are those of the pair with the highest work of separation less the cost of its two cuts, which is the potential's less what the bare slabs gain in DFT. Band edges are those of the unstrained bulk crystals in HSE06, plus any spin–orbit shift from r²SCAN in VASP, lined up by the atoms' potentials in each slab's middle, and followed to the interface along any field there.", "check_against_measurements": {"summary": "The barriers were compared with published measurements on 249 pairs, whatever face was measured and with a pair's two barriers related by its measured gap, and were 0.45 eV off for electrons and 0.53 for holes (root mean square), with the largest misses on wide gaps. Their differences between two substrates under one metal beat predicting none, though for electrons only narrowly without the gaps of over 5 eV, but those between two metals on one substrate didn't: they were 0.44 eV off against 0.38, though 70% of those measured at 0.2 eV or more had the right sign. The works were compared with those of 62 pairs, mostly from liquid drops on ceramics or glass and then raised by 28% (the median by which the solid metals' calculated surface energies exceed their liquids' measured surface tensions), and were 0.76 J/m² too high on average, most of all on nitrides, SiC and diamond, and their differences were worse than predicting none (1.04 against 0.54 J/m²). The dipole is unchecked. Where two metals' barriers were calculated to differ by 0.65 eV or more, the measured difference was typically a third of that, so a ranking of metals is the calculation's, and may not hold in real contacts. The 25 electron barriers that were calculated at 0.6 eV or less, with 1.5 eV or more for holes, were 0.5 eV too low on average. About a fifth of the library was added after this comparison: most of its magnets, ordered alloys and semimetals, every crystal of over 24 atoms, and those with Pr, Nd or a noble gas. Eleven electron barriers with those metals, seven of them Cr's, were then 0.77 eV off, or 0.43 without Cr on BN, which was 2.2 eV too low. Three more were stopped unfinished.", "properties": {"electron barrier": {"bar": "missed, with an error in a change of substrate of 0.63 eV, against a bar of 0.40 and 1.31 for predicting no change", "least_change_taken_as_resolved": "0.65 eV"}, "hole barrier": {"bar": "missed, with an error in a change of substrate of 0.80 eV, against a bar of 0.40 and 1.71 for predicting no change", "least_change_taken_as_resolved": "0.8 eV"}}, "failed": {"a barrier's change between two metals on one substrate": "an error of 0.44 eV, against a bar of 0.40 and 0.38 for predicting no change", "work of separation": "an error in a change of 1.04 J/m², against a bar of 0.45 and 0.54 for predicting no change"}}, "warnings": ["Nothing tests how far the two crystals would react in time, or whether this interface could be grown. Other faces, endings or oxygen contents can give very different values."], "caution": "Some of these results are doubtful; see the notes after them.", "substrate": {"formula": "LaOF", "space_group": "P4/nmm", "lattice_lengths_A": [4.059, 4.059, 5.797], "face": "(101)", "cells_in_the_ending": 1, "outer_planes_before_relaxing": "OF, La₂ at 0.8 Å, OF at 1.7 Å", "on_the_relaxed_bare_face": "each element's outermost atom lies at a depth of 0.0 Å for O, 0.0 Å for F and 0.7 Å for La", "hse06_gap_eV": 6.39, "r2scan_rvv10_gap_without_spin_orbit_coupling_eV": 5.02, "spin_orbit_coupling_included": true, "bare_ionisation_energy_eV": 6.68, "bare_electron_affinity_eV": 0.29}, "film": {"formula": "W", "space_group": "Im-3m", "lattice_lengths_A": [3.159, 3.159, 3.159], "face": "(110)", "cells_in_the_ending": 1, "outer_planes_before_relaxing": "W, W at 2.2 Å", "note": "The lattice lengths are the unstrained crystal's, and the bare levels the strained film's.", "bare_work_function_eV": 4.94}, "fit": "8 cells of W(110) on 2 of LaOF(101), with [3-31] along [10-1], in 57.4 Å² and 120 atoms; the film is strained by +3.9% and −2.0% in the plane and −0.6% along its normal", "values": {"electron_barrier_eV": 3.11, "hole_barrier_eV": 3.28, "work_of_separation_J_per_m2": 1.46, "shortest_distance_across_A": 1.92, "interface_dipole_eV": 1.54}, "standard_errors": {}, "definitions": {"electron_barrier_eV": "The substrate's conduction edge less the Fermi level.", "hole_barrier_eV": "The Fermi level less the substrate's valence edge.", "work_of_separation_J_per_m2": "The energy to part the interface into two relaxed slabs, with the film still strained.", "shortest_distance_across_A": "The shortest distance between an atom of the substrate and one of the film.", "interface_dipole_eV": "How far joining raises the film's levels against the substrate's, from where a common vacuum level puts them."}, "search": ["the learned potential PET-MAD, with D3's dispersion, relaxed 32 placings, and has a work of separation of 1.33 J/m² for this one", "LaOF ends, before relaxing and in one cell of its face, in OF, La₂ at 0.8 Å, OF at 1.7 Å"], "other_endings": [], "bonding": "shortest distance across 1.92 Å (W–O, the film's atom first); contacts within 1.17 times their covalent radii and 0.7 Å of both atoms' shortest: W–O 5.2 per nm² at 1.92–2.19 Å, W–La 10.4 per nm² at 3.22–4.16 Å", "structure": {"cell_A": [[0.0, 7.077, 0.0], [-8.117, 0.0, 0.0], [0.0, 0.0, 44.8]], "symbols": "O F La La O F O F La La O F O F La La O F O F La La O F O F La La O F O F La La O F O F La La O F O F La La O F O F La La O F O F La La O F O F La La O F O F La La O F W W W W W W W W W W W W W W W W W W W W W W W W W W W W W W W W W W W W W W W W W W W W W W W W", "substrate_atoms": 72, "positions_from_the_learned_potential_A": [[-2.03, 1.32, 6.64], [-4.05, 4.91, 6.66], [-4.06, 0.35, 7.32], [-2.03, 3.52, 7.53], [-4.06, 2.5, 8.28], [-2.03, 6.05, 8.31], [-2.03, 3.67, 9.9], [-4.06, 0.15, 9.89], [-4.06, 2.65, 10.64], [-2.03, 5.86, 10.85], [-4.06, 4.84, 11.58], [-2.03, 1.3, 11.58], [-2.03, 6.01, 13.24], [-4.06, 2.47, 13.24], [-4.06, 4.98, 13.96], [-2.03, 1.12, 14.19], [-4.06, 0.09, 14.91], [-2.03, 3.63, 14.91], [-2.03, 1.26, 16.57], [-4.06, 4.8, 16.57], [-4.06, 0.23, 17.29], [-2.03, 3.45, 17.51], [-4.06, 2.42, 18.23], [-2.03, 5.96, 18.23], [-2.03, 3.58, 19.89], [-4.06, 0.05, 19.89], [-4.05, 2.54, 20.6], [-2.03, 5.78, 20.85], [-4.05, 4.77, 21.62], [-2.03, 1.2, 21.49], [-1.97, 6.1, 23.27], [-4.03, 2.04, 23.13], [-4.07, 4.86, 23.94], [-2.02, 1.09, 24.21], [-4.09, 7.06, 24.98], [-2.03, 3.48, 23.75], [-6.09, 1.32, 6.64], [-8.11, 4.91, 6.66], [-8.11, 0.35, 7.32], [-6.09, 3.52, 7.53], [-8.12, 2.5, 8.28], [-6.09, 6.05, 8.31], [-6.09, 3.67, 9.9], [-8.11, 0.15, 9.89], [-0.0, 2.65, 10.64], [-6.09, 5.86, 10.85], [0.0, 4.84, 11.58], [-6.09, 1.3, 11.58], [-6.09, 6.01, 13.24], [0.0, 2.47, 13.24], [0.0, 4.98, 13.96], [-6.09, 1.12, 14.19], [0.0, 0.09, 14.91], [-6.09, 3.63, 14.91], [-6.09, 1.26, 16.57], [0.0, 4.8, 16.57], [0.0, 0.23, 17.29], [-6.09, 3.45, 17.51], [0.0, 2.42, 18.23], [-6.09, 5.96, 18.23], [-6.09, 3.58, 19.89], [0.0, 0.05, 19.89], [-0.01, 2.54, 20.6], [-6.1, 5.76, 20.84], [-0.01, 4.74, 21.6], [-6.08, 1.19, 21.49], [-6.14, 6.07, 23.25], [-0.01, 1.97, 23.16], [-0.01, 4.85, 23.93], [-6.07, 1.09, 24.07], [-0.01, 7.0, 25.46], [-6.09, 3.47, 23.64], [-4.64, 4.86, 38.16], [-3.12, 4.43, 36.03], [-4.65, 4.87, 33.81], [-3.13, 4.43, 31.6], [-4.65, 4.9, 29.35], [-3.06, 4.41, 27.24], [-5.66, 0.44, 38.16], [-4.14, 0.0, 36.03], [-5.66, 0.45, 33.81], [-4.14, 0.0, 31.59], [-5.67, 0.45, 29.35], [-4.12, 0.01, 26.89], [-6.67, 3.1, 38.16], [-5.15, 2.66, 36.03], [-6.68, 3.1, 33.81], [-5.16, 2.66, 31.6], [-6.67, 3.09, 29.39], [-5.17, 2.66, 27.23], [-7.69, 5.75, 38.16], [-6.17, 5.31, 36.03], [-7.69, 5.76, 33.81], [-6.17, 5.31, 31.59], [-7.69, 5.76, 29.34], [-6.13, 5.23, 27.25], [-0.58, 1.33, 38.16], [-7.18, 0.89, 36.03], [-0.59, 1.33, 33.81], [-7.18, 0.88, 31.59], [-0.58, 1.32, 29.38], [-7.22, 0.94, 27.14], [-1.6, 3.98, 38.16], [-0.08, 3.54, 36.03], [-1.6, 3.99, 33.81], [-0.08, 3.55, 31.59], [-1.61, 4.01, 29.39], [-0.06, 3.52, 27.23], [-2.61, 6.63, 38.16], [-1.09, 6.2, 36.03], [-2.62, 6.64, 33.81], [-1.1, 6.2, 31.59], [-2.61, 6.63, 29.37], [-1.05, 6.17, 27.12], [-3.63, 2.21, 38.16], [-2.11, 1.77, 36.03], [-3.63, 2.22, 33.81], [-2.11, 1.78, 31.6], [-3.64, 2.19, 29.38], [-2.15, 1.82, 27.34]], "relaxed_positions_A": [[-2.03, 1.32, 6.64], [-4.05, 4.91, 6.66], [-4.06, 0.35, 7.32], [-2.03, 3.52, 7.53], [-4.06, 2.5, 8.28], [-2.03, 6.05, 8.31], [-2.03, 3.67, 9.9], [-4.06, 0.15, 9.89], [-4.06, 2.65, 10.64], [-2.03, 5.86, 10.85], [-4.06, 4.84, 11.58], [-2.03, 1.3, 11.58], [-2.03, 6.01, 13.24], [-4.06, 2.47, 13.24], [-4.06, 4.98, 13.96], [-2.03, 1.12, 14.19], [-4.06, 0.09, 14.91], [-2.03, 3.63, 14.91], [-2.03, 1.26, 16.57], [-4.06, 4.8, 16.57], [-4.06, 0.23, 17.29], [-2.03, 3.45, 17.51], [-4.06, 2.42, 18.23], [-2.03, 5.96, 18.23], [-2.03, 3.58, 19.89], [-4.06, 0.05, 19.89], [-4.05, 2.54, 20.61], [-2.01, 5.79, 20.84], [-4.05, 4.77, 21.6], [-2.03, 1.19, 21.46], [-1.97, 6.1, 23.26], [-4.03, 2.0, 23.12], [-4.03, 4.86, 23.91], [-2.01, 1.08, 24.2], [-4.12, 7.06, 25.0], [-2.01, 3.46, 23.67], [-6.09, 1.32, 6.64], [-8.11, 4.91, 6.66], [-8.11, 0.35, 7.32], [-6.09, 3.52, 7.53], [-8.12, 2.5, 8.28], [-6.09, 6.05, 8.31], [-6.09, 3.67, 9.9], [-8.11, 0.15, 9.89], [-0.0, 2.65, 10.64], [-6.09, 5.86, 10.85], [0.0, 4.84, 11.58], [-6.09, 1.3, 11.58], [-6.09, 6.01, 13.24], [0.0, 2.47, 13.24], [0.0, 4.98, 13.96], [-6.09, 1.12, 14.19], [0.0, 0.09, 14.91], [-6.09, 3.63, 14.91], [-6.09, 1.26, 16.57], [0.0, 4.8, 16.57], [0.0, 0.23, 17.29], [-6.09, 3.45, 17.51], [0.0, 2.42, 18.23], [-6.09, 5.96, 18.23], [-6.09, 3.58, 19.89], [0.0, 0.05, 19.89], [-0.01, 2.54, 20.61], [-6.09, 5.77, 20.84], [-0.0, 4.74, 21.59], [-6.08, 1.19, 21.46], [-6.13, 6.05, 23.24], [-0.01, 1.94, 23.13], [0.0, 4.84, 23.94], [-6.06, 1.08, 24.06], [0.03, 7.0, 25.44], [-6.07, 3.47, 23.68], [-4.67, 4.88, 38.17], [-3.15, 4.44, 36.04], [-4.68, 4.89, 33.83], [-3.16, 4.43, 31.61], [-4.68, 4.93, 29.36], [-3.1, 4.44, 27.26], [-5.69, 0.46, 38.17], [-4.17, 0.02, 36.04], [-5.69, 0.46, 33.83], [-4.17, 0.02, 31.61], [-5.7, 0.47, 29.38], [-4.15, 0.03, 26.93], [-6.7, 3.11, 38.17], [-5.18, 2.67, 36.04], [-6.71, 3.12, 33.83], [-5.19, 2.69, 31.6], [-6.7, 3.1, 29.4], [-5.22, 2.67, 27.24], [-7.72, 5.76, 38.17], [-6.2, 5.33, 36.04], [-7.72, 5.77, 33.83], [-6.2, 5.33, 31.6], [-7.72, 5.78, 29.36], [-6.17, 5.25, 27.25], [-0.61, 1.34, 38.17], [-7.21, 0.9, 36.04], [-0.62, 1.35, 33.83], [-7.21, 0.9, 31.6], [-0.62, 1.33, 29.39], [-7.28, 0.93, 27.16], [-1.63, 3.99, 38.17], [-0.11, 3.56, 36.04], [-1.63, 4.0, 33.83], [-0.11, 3.56, 31.61], [-1.64, 4.03, 29.41], [-0.12, 3.54, 27.25], [-2.64, 6.65, 38.17], [-1.12, 6.21, 36.04], [-2.65, 6.65, 33.83], [-1.12, 6.22, 31.61], [-2.65, 6.64, 29.4], [-1.09, 6.2, 27.14], [-3.66, 2.22, 38.17], [-2.14, 1.79, 36.04], [-3.66, 2.23, 33.83], [-2.14, 1.79, 31.62], [-3.68, 2.19, 29.39], [-2.18, 1.8, 27.34]], "largest_force_eV_per_A": 0.029}, "notes_on_the_results": {"known_limit": "Against measurements of liquid metals on crystals with a gap, this method's works of separation did worse than predicting no change. They are those of ideal, clean faces, and can be many times the measured ones, above all on diamond, SiC and nitrides. ", "warnings": ["The joined cell has rearranged, moving an atom of F in LaOF by 1.2 Å, and another search could end elsewhere."]}, "run_times": ["structure search with the learned potential PET-MAD and D3 (120 atoms): 131 s on 16 vCPUs (Intel Xeon).", "r²SCAN+rVV10 potentials and edges of a bulk crystal in our DFT code (6 atoms): 4 s on 16 vCPUs (AMD EPYC).", "HSE06 band edges of a bulk crystal in our DFT code (6 atoms): 8 s on 16 vCPUs (AMD EPYC).", "r²SCAN+rVV10 relaxation of a slab in our DFT code, 3 runs (48 to 120 atoms): 47 to 455 s each on 16 vCPUs (Intel Xeon).", "r²SCAN+rVV10 single point of a slab in our DFT code, 3 runs (48 to 120 atoms): 87 to 481 s each on 16 vCPUs (Intel Xeon)."]}